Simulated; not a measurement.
{"formula": "Ra4PoI5", "space_group": "Immm", "property": "Bader charges", "method": {"name": "r²SCAN+rVV10, with Bader's analysis of the density", "program": "our DFT code", "known_error": "In our tests on over 100 crystals, our DFT code's and VASP's mean charges of an element differed by 0.01 e in the median, and by about 0.3 e at most, in perchlorates, where our DFT code's match a calculation with all the electrons."}, "notes": ["Sites are numbered by element in the order of the structure's list, and are given only where an element's atoms differ by 0.05 e or more.", "A Bader charge is not an oxidation state: in a salt it's usually smaller, and in an alloy it also counts how the atoms share the space.", "Our own script averages the atoms' charges, and gives any maximum of the density on a bond between two like atoms of a non-metal or metalloid to those atoms.", "Electrons between the atoms, as in an electride, count as an atom's unless the density has a maximum there.", "The values leave out spin–orbit coupling.", "The remaining notes are on the crystal's structure and ground state.", "Nearly all the compounds of Po and Ra from which the hull is built are copies of like elements' compounds, so a missing competing phase is likelier than usual."], "values": {"mean_charges_e": {"Ra": 1.42, "Po": -1.52, "I": -0.83}, "charges_of_unlike_sites_e": {"Ra1": 1.35, "Ra2": 1.49}, "mean_basin_volumes_Å3": {"Ra": 35.8, "Po": 62.2, "I": 57.7}}, "structure": {"cell": {"a": 5.404, "b": 9.319, "c": 20.389}, "sites": [["Ra", "4g", 0, 0.2492, 0], ["Ra", "4i", 0, 0, 0.3169], ["Po", "2c", 0.5, 0.5, 0], ["I", "2b", 0, 0.5, 0.5], ["I", "8l", 0, 0.2401, 0.1727]], "relaxed_in": "r²SCAN+rVV10", "starting_structure": "a guess, made by putting other elements into another crystal's structure, with its cell estimated from like compounds, by learned potentials and a fit to DFT's volumes"}, "ground_state": {"method": "r²SCAN+rVV10", "program": "our DFT code", "energy_above_hull_meV_per_atom": 89, "magnetic_order": "none"}, "notes_on_the_results": {"notes": ["The basins leave out 4% of the cell, where the density is under 0.001 electrons per bohr³.", "The remaining notes are on the crystal's structure and ground state.", "The crystal's relaxation began in space group C2/m with 10 atoms in the primitive cell, and ended within 0.03 Å of the higher symmetry of space group Immm."]}, "run_times": {"this_property": ["Our DFT code, r²SCAN+rVV10 single point with Bader charges (10 atoms, 200 k-points): 67 s on 16 vCPUs (Intel Xeon)."]}}